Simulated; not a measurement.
{"formula": "Hf2Ni2Ir4B", "space_group": "I4/mmm", "property": "magnetic ground state among collinear orders", "method": {"name": "r²SCAN", "program": "dft", "known_error": "On metals of V to Ni other than oxides and halides in our tests, it told rightly whether a magnet has a net moment or is an antiferromagnet in 82 of 96, made strong magnets' net moments 14% too large on average, and gave moments to 13 of 22 that have no magnetic order. Its competing phases and elements may have used any of our builds. Put on one zero, their energies agreed within 0.13 meV per atom in nine of ten, but about one magnetic run in fifty ended in another state."}, "notes": ["The moments are spins alone, and a site's is that within a sphere whose radius is about 0.4 of its atom's shortest bond.", "The values with spin–orbit coupling rest on a further run, with no atom moved and the spins started along c. All the others leave it out.", "Plain r²SCAN's moments in the antiferromagnetic metals that we tested were about right where the measured ones are large, but 1 to 2 μB too high where those are about 2 μB or less. Plain r²SCAN also gives moments, small or large, to many metals that have no magnetic order."], "caution": "Some of these results are doubtful; see the notes after them.", "structure": {"cell": {"a": 5.673, "c": 7.694}, "sites": [["Hf", "4d", 0, 0.5, 0.25], ["Ni", "4e", 0, 0, 0.2596], ["Ir", "8h", 0.2572, 0.2572, 0], ["B", "2a", 0, 0, 0]], "relaxed_in": "r²SCAN", "starting_structure": "a guess, made by putting other elements into another crystal's structure, and relaxing or resizing it with learned potentials"}, "values": {"magnetic_order": "antiferromagnetic", "kind_of_order_is_decided_in_this_method": false, "net_moment_μB_per_formula_unit": 0.0, "site_moments_μB": {"Ni": [0.37, -0.37]}, "with_spin_orbit": {"sizes_of_spin_moments_μB": {"Ni": 0.31}}, "without_it_on_the_same_k_points": {"sizes_of_spin_moments_μB": {"Ni": 0.32}}, "list_of_orders": [{"order": "the ground state's order (spins opposed in all of the Ni–Ni pairs at 3.70 Å)", "energy_meV_per_magnetic_atom": -2.1}, {"order": "parallel spins (0.2 μB on Ni)", "energy_meV_per_magnetic_atom": 0}, {"order": "no moments", "energy_meV_per_magnetic_atom": 7.1}]}, "ground_state": {"method": "r²SCAN", "program": "dft", "energy_above_hull_meV_per_atom": 0}, "notes_on_the_results": {"notes": ["By their coarse meshes of k-points, the list's energies can be several meV off.", "The magnetic order is undecided, since the lowest states are too close to rank with confidence. One of them has a net moment of 0.6 μB per formula unit, and the values are for another. Spins are opposed in all of the Ni–Ni pairs at 3.70 Å and in all at 3.99 Å. The spins form alternating (101) layers, 2.2 to 2.4 Å apart. DFT often gives a metal weak moments that the real one lacks, so this one's may not be real.", "This is the lowest state found from nine collinear starts. The list's distances and energies, per Ni, are from rougher runs with fewer k-points, on the structure relaxed from parallel spins. With the full k-points, and relaxed only where that promised a gain, this state lies 3.9 meV per Ni below parallel spins. Relaxing this order promised next to no gain, so its structure is the one to which the parallel start relaxed."]}}